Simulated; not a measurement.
{"series": "Ordered monolayers: R = undec-10-enyl; bare Al(111); 4.84 molecules per nm²", "what_changes": "the head", "about": "These values are gathered from the members' own records, and the series may have further members that aren't given here. A pair of members is compared in the methods that have both. The methods disagree on it if two put it in opposite orders, each by more than any stated margin, and it's otherwise too close to tell if one is within that margin. Signs are counted likewise. A percentage is null where the mean size is within the margin. Agreement between methods doesn't show that they're right.", "quantities": [{"quantity": "the energy of the equation, per molecule, in eV", "methods_and_checks": ["Plane-wave PAW DFT in VASP 6.6.1, at 0 K with no vibrations. rev-vdW-DF2 relaxed the structures, and r²SCAN+rVV10, optB88-vdW and BEEF-vdW are single points on those. This slab is thin: in single points with six more planes, three layers bound 0.05 to 0.14 eV (3 to 4%) more weakly, and their changes of work function were up to 0.1 eV (8%) more negative. These calculations missed our marks against measured monolayers, as their changes of work function are off by 69 to 87%, mostly too negative, and their energies are unchecked. A second, harder search of 55 random layers found a packing over 0.1 eV lower for 3 of them, by up to 0.3 eV (16%). It moved their changes of work function, which depend strongly on the packing, by about 0.14 eV (12%) on average, and by up to 1.6 eV."], "members": [{"member": "R–COOH → RCOO* + ½ H₂", "rev-vdW-DF2": -2.58, "r²SCAN+rVV10": -2.61, "optB88-vdW": -3.08, "BEEF-vdW": -2.27}, {"member": "R–PO(OH)₂ → RPO₃H* + ½ H₂", "rev-vdW-DF2": -3.25, "r²SCAN+rVV10": -3.31, "optB88-vdW": -3.78, "BEEF-vdW": -2.69}, {"member": "R–SH → RS* + ½ H₂", "rev-vdW-DF2": -1.95, "r²SCAN+rVV10": -1.89, "optB88-vdW": -2.35, "BEEF-vdW": -1.54}], "agreement": {"margin": 0.1, "all methods": {"on_each_member's_sign": {"agree": 3, "disagree": 0}, "on_each_pair's_order": {"agree": 3, "disagree": 0}}, "r²SCAN+rVV10 against rev-vdW-DF2": {"on_each_member's_sign": {"agree": 3, "disagree": 0}, "on_each_pair's_order": {"agree": 3, "disagree": 0}, "mean_difference": -0.01, "mean_absolute_difference_as_percent_of_the_mean_size": 1.9, "mean_absolute_difference_in_changes_between_members_as_percent_of_their_mean_size": 9.2}, "optB88-vdW against rev-vdW-DF2": {"on_each_member's_sign": {"agree": 3, "disagree": 0}, "on_each_pair's_order": {"agree": 3, "disagree": 0}, "mean_difference": -0.477, "mean_absolute_difference_as_percent_of_the_mean_size": 18.4, "mean_absolute_difference_in_changes_between_members_as_percent_of_their_mean_size": 10.0}, "BEEF-vdW against rev-vdW-DF2": {"on_each_member's_sign": {"agree": 3, "disagree": 0}, "on_each_pair's_order": {"agree": 3, "disagree": 0}, "mean_difference": 0.427, "mean_absolute_difference_as_percent_of_the_mean_size": 16.5, "mean_absolute_difference_in_changes_between_members_as_percent_of_their_mean_size": 19.2}}}, {"quantity": "the change of work function, in eV", "methods_and_checks": ["Plane-wave PAW DFT in VASP 6.6.1, at 0 K with no vibrations. rev-vdW-DF2 relaxed the structures, and r²SCAN+rVV10, optB88-vdW and BEEF-vdW are single points on those. This slab is thin: in single points with six more planes, three layers bound 0.05 to 0.14 eV (3 to 4%) more weakly, and their changes of work function were up to 0.1 eV (8%) more negative. These calculations missed our marks against measured monolayers, as their changes of work function are off by 69 to 87%, mostly too negative, and their energies are unchecked. A second, harder search of 55 random layers found a packing over 0.1 eV lower for 3 of them, by up to 0.3 eV (16%). It moved their changes of work function, which depend strongly on the packing, by about 0.14 eV (12%) on average, and by up to 1.6 eV."], "members": [{"member": "R–COOH → RCOO* + ½ H₂", "rev-vdW-DF2": -1.38, "r²SCAN+rVV10": -1.53, "optB88-vdW": -1.33, "BEEF-vdW": -1.3}, {"member": "R–PO(OH)₂ → RPO₃H* + ½ H₂", "rev-vdW-DF2": -1.74, "r²SCAN+rVV10": -1.85, "optB88-vdW": -1.7, "BEEF-vdW": -1.67}, {"member": "R–SH → RS* + ½ H₂", "rev-vdW-DF2": -0.64, "r²SCAN+rVV10": -0.72, "optB88-vdW": -0.59, "BEEF-vdW": -0.56}], "agreement": {"margin": 0.3, "all methods": {"on_each_member's_sign": {"agree": 3, "disagree": 0}, "on_each_pair's_order": {"agree": 3, "disagree": 0}}, "r²SCAN+rVV10 against rev-vdW-DF2": {"on_each_member's_sign": {"agree": 3, "disagree": 0}, "on_each_pair's_order": {"agree": 3, "disagree": 0}, "mean_difference": -0.113, "mean_absolute_difference_as_percent_of_the_mean_size": 9.0, "mean_absolute_difference_in_changes_between_members_as_percent_of_their_mean_size": 6.4}, "optB88-vdW against rev-vdW-DF2": {"on_each_member's_sign": {"agree": 3, "disagree": 0}, "on_each_pair's_order": {"agree": 3, "disagree": 0}, "mean_difference": 0.0467, "mean_absolute_difference_as_percent_of_the_mean_size": 3.7, "mean_absolute_difference_in_changes_between_members_as_percent_of_their_mean_size": 0.9}, "BEEF-vdW against rev-vdW-DF2": {"on_each_member's_sign": {"agree": 3, "disagree": 0}, "on_each_pair's_order": {"agree": 3, "disagree": 0}, "mean_difference": 0.0767, "mean_absolute_difference_as_percent_of_the_mean_size": 6.1, "mean_absolute_difference_in_changes_between_members_as_percent_of_their_mean_size": 0.9}}}]}